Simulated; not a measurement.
{"title": "Diffusion of Os through ZrSi₂, as an interstitial", "series": ["Guests in ZrSi₂, between the sites", "Os in silicides, between the sites"], "method": "Plane-wave PAW DFT in our DFT code, in a neutral periodic cell of the ideal crystal, of fixed size, at 0 K, with no zero-point energy or spin–orbit coupling. The learned potentials PET-MAD-S 1.6 and PET-OMat-S 1.0 proposed starting structures, and give none of the values. r²SCAN relaxed them with quicker settings: a 2×2×2 k-mesh, a smearing of 0.2 eV, coarser grids, larger cores for a host's late metals, and plane waves that fade out around 390 eV. r²SCAN's energies are single points at those structures, on a 5×5×5 mesh (interpolated from a coarser one) with that cutoff at 570 eV and a search for lower electronic and magnetic states, and are extrapolated from a smearing of 0.1 eV to none. PBEsol, RPBE and optB86b-vdW gave single points on the coarse mesh, with spin only where r²SCAN has moments and with those structures stretched to each one's own lattice, and take r²SCAN's correction for the mesh.", "search": "As the barrier was high, each potential led a search of its own. In the one that is kept, the potential found 12 forms and tried 56 paths between them. Over both, r²SCAN made 34 relaxations, screened the saddles that could matter by single points, and made 36 climbing-image elastic bands, from bent starts. No saddle's vibrations were calculated. The search lets the guest push out a host atom that stays near, but adds no other defect to the ideal crystal. This is diffusion through the perfect lattice, while in a real film grain boundaries are often much faster.", "definitions": "The migration barrier is the highest saddle of the lowest path found on which the guest can travel without end, over the defect's lowest form. The highest saddle over the guest's own element is the solution energy plus the barrier. The guest comes from hexagonal close-packed Os. A relaxation volume is by how much the defect would swell the crystal at a fixed shape (which the bulk modulus also assumes), and directions are on the conventional cell's three axes.", "known_errors": "Interstitials' barriers in compounds haven't been checked against measurements. In tests, a final mesh 1.6 times as dense moved 9 barriers by 0.01 eV on average (0.4% of their size, and 0.03 eV at most), and 21 vacancies' formation energies by 0.03 eV on average (1.4% of their size, and 0.13 eV at most). Cells of twice the size moved 14 barriers by 0.09 eV on average (3.0% of their size, and 0.39 eV at most), and 12 vacancies' formation energies by 0.07 eV on average (2.3% of their size, and 0.29 eV at most). VASP in our DFT code's place moved 7 barriers by 0.01 eV on average (0.3% of their size, and 0.02 eV at most), and 4 vacancies' formation energies by 0.01 eV on average (0.3% of their size, and 0.02 eV at most). The search can miss a lower path or form. Of 53 routes that a test searched again, twice as hard and with other potentials, 4 ended with a saddle or a resting form over 0.1 eV lower, and 2 with one that much higher, by up to 23% of the barrier. ", "host": {"name": "ZrSi₂", "structure": "ZrSi₂ type (C49)", "space_group": "Cmcm (63)", "r²SCAN lattice constants, Å": [3.688, 14.868, 3.666], "r²SCAN bulk modulus, GPa": 133, "supercell": "120 sites, at least 13.93 Å from their images", "formation energy, eV per atom": {"r²SCAN": -0.66, "PBEsol": -0.76, "RPBE": -0.63, "optB86b-vdW": -0.67}, "r²SCAN mean Bader charges, e": {"Zr": 1.44, "Si": -0.72}, "r²SCAN chemical potentials, in eV from the pure elements'": {"Zr-rich (where Si vacancies cost nothing)": {"Zr": -0.4, "Si": -0.79}, "Si-rich": {"Zr": -1.99, "Si": 0.0}}}, "values": {"migration barrier, eV": {"r²SCAN": 3.91, "PBEsol": 3.61, "RPBE": 3.59, "optB86b-vdW": 3.65}, "solution energy, eV": {"r²SCAN": -0.45, "PBEsol": -0.02, "RPBE": -0.21, "optB86b-vdW": -0.04}, "highest saddle over the guest's own element, eV": {"r²SCAN": 3.46, "PBEsol": 3.59, "RPBE": 3.38, "optB86b-vdW": 3.61}, "directions": "That barrier is for travel along [1 0 0] or any equivalent.", "migration barrier within the (0 1 0) plane or any equivalent (an upper bound), eV": {"r²SCAN": 3.96, "PBEsol": 3.71, "RPBE": 3.61, "optB86b-vdW": 3.69}, "migration barrier in all three dimensions (an upper bound), eV": {"r²SCAN": 6.27, "PBEsol": 6.33, "RPBE": 5.88, "optB86b-vdW": 5.92}, "agreement": "r²SCAN, PBEsol, RPBE and optB86b-vdW put the migration barrier from 3.59 to 3.91 eV, a spread of 8% of r²SCAN's value."}, "rates": {"about": "Each is log₁₀ of a rate in s⁻¹, as ν exp(−E/kT) with that functional's energy. ν is 4.5 THz, the frequency in a sine-shaped well of the limiting hop's r²SCAN height, length and mass. That leaves out the entropy and the number of equivalent hops, which can add two or more decades, and an error of 0.1 eV is 0.75 decades at 400 °C.", "one interstitial's passages over the highest saddle": {"100 °C": {"r²SCAN": -40.2, "PBEsol": -36.1, "RPBE": -35.8, "optB86b-vdW": -36.7}, "400 °C": {"r²SCAN": -16.6, "PBEsol": -14.3, "RPBE": -14.2, "optB86b-vdW": -14.7}, "800 °C": {"r²SCAN": -5.7, "PBEsol": -4.3, "RPBE": -4.2, "optB86b-vdW": -4.5}}}, "the lowest form, in r²SCAN": {"form": "The guest lies off the sites, 1.99 Å from the nearest.", "guest's nearest atoms' distances, Å": {"Si": [2.31, 2.31, 2.31, 2.31, 2.31], "Zr": [2.94, 2.99, 2.99, 2.99, 2.99]}, "guest's Bader charge, e": -2.79, "guest's Bader volume, Å³": 22.9, "guest's moment, μB": 0.0, "relaxation volume, Å³": 18.9, "atoms around the guest (x y z from it, Å)": "Si 0.00 -2.31 0.00; Si 0.00 0.82 -2.16; Si 0.00 0.82 2.16; Si -2.15 0.84 0.00; Si 2.16 0.84 0.00; Zr 0.00 2.94 0.00; Zr -1.88 -1.37 -1.88; Zr 1.88 -1.37 -1.88; Zr -1.88 -1.37 1.88; Zr 1.88 -1.37 1.88"}, "the highest saddle, in r²SCAN": {"on a hop in which": "the guest moves 2.05 Å and an atom of Si moves 1.94 Å", "guest's nearest atoms' distances, Å": {"Si": [2.29, 2.36, 2.36, 2.6, 2.94], "Zr": [2.79, 2.84, 2.84]}, "guest's Bader charge, e": -1.81, "guest's Bader volume, Å³": 22.4, "guest's moment, μB": 0.0, "relaxation volume, Å³": 17.5, "atoms around the guest (x y z from it, Å)": "Si -2.25 -0.46 0.00; Si 1.15 0.34 2.03; Si 1.15 0.34 -2.03; Si 1.03 -2.39 0.00; Zr 1.18 2.53 0.00; Zr -0.78 -1.88 -1.99; Zr -0.78 -1.88 1.99; Si 2.93 0.31 0.00; Si -2.52 0.37 2.15; Si -2.52 0.37 -2.15; Zr -2.52 2.36 0.00"}, "path": {"about": "Energies here are r²SCAN's with the quicker settings, over form A, which is the lowest with the final ones. These hops can be repeated without end, and each round advances the guest by 3.69 Å along [1 0 0] on average.", "forms": {"A": {"energy, eV": 0.0, "form": "The guest lies off the sites, 1.99 Å from the nearest."}, "B": {"energy, eV": 3.2, "form": "The guest is on a site of Si, 0.12 Å from its centre. An atom of Si lies off the sites, 2.25 Å from the guest."}, "C": {"energy, eV": 3.2, "form": "The guest is on a site of Si, 0.12 Å from its centre. An atom of Si lies off the sites, 2.24 Å from the guest."}}, "hops": [{"from": "A", "to": "B", "in which": "the guest moves 2.05 Å and an atom of Si moves 1.94 Å", "top, eV": 3.84}, {"from": "B", "to": "C", "in which": "an atom of Si moves 1.88 Å and an atom of Si moves 1.88 Å", "top, eV": 3.63}, {"from": "C", "to": "B", "in which": "an atom of Si moves 1.88 Å and an atom of Si moves 1.88 Å", "top, eV": 3.63}, {"from": "B", "to": "A", "in which": "the guest moves 2.05 Å and an atom of Si moves 1.94 Å", "top, eV": 3.84}]}, "run_times": ["r²SCAN relaxation of the perfect supercell, in our DFT code (120 atoms): 83 s on 16 vCPUs (AMD EPYC).", "r²SCAN single points at the full cutoff, on the fine mesh with a search for lower electronic states, and on the coarse mesh, in our DFT code, 8 runs (120 to 121 atoms): 34 to 49 s each on one H100.", "single points in PBEsol, RPBE, optB86b-vdW, in our DFT code, 2 runs (120 to 121 atoms): 12 to 43 s each on one H100.", "relaxations of a reference crystal or molecule in each functional, in our DFT code, 8 runs (2 to 8 atoms): 11 to 342 s each on 8 vCPUs (AMD EPYC, Intel Xeon, Intel Xeon Platinum 8259CL).", "a search for forms and paths with the learned potential PET-MAD-S 1.6, which only proposes structures (121 atoms): 1,168 s on 8 vCPUs (AMD EPYC).", "a stretch of the search for the lowest path, which is many r²SCAN relaxations and elastic bands, in our DFT code, 2 runs (121 atoms): 291 to 456 s each on one H100.", "a search for forms and paths with the learned potential PET-OMat-S 1.0, which only proposes structures (121 atoms): 1,438 s on 8 vCPUs (AMD EPYC)."]}